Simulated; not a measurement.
{"formula": "Fr2Ga2As2O7", "space_group": "Imm2", "property": "orbital make-up of the electronic states", "method": {"name": "r²SCAN, with Löwdin's projections of the states", "program": "our DFT code", "known_error": "In our tests on 61 crystals, our DFT code and VASP agreed within 0.05 eV on a centre and 1 point on a share nine times in ten, but another choice of orbitals often changes a share by 10 to 60% of itself, and typically moves a centre by 0.1 eV, or by 0.3 for an early metal's d and 0.7 for a metal's p."}, "notes": ["Our DFT code projects the states on free atoms' orbitals, made orthogonal by Löwdin's method, and our own script averages over energy, so counts and shares are approximate.", "A shell's centre is the mean energy of the middle 80% of its filled states, over all its element's atoms, and its marks are the means around their 10% and 90% points. Its count includes its share of the bonds, so a formally empty shell has one too.", "What a shell has below the lowest energy that is counted, as in the 2s bands of N, O and F, is left out, so its count can be short.", "Energies are from the valence-band top, and states are counted down to −12 eV, or −17 for Ga 4s and As 4s. A shell may have gaps between its marks, so its centre is a mean and needn't be a level. Weight in a distant band can pull a mark far out, and the centre too.", "The shares of the highest filled and the lowest empty state are means over any states that are degenerate with them. Those within 0.3 eV can differ, since a flatter band nearby can outweigh that state.", "The values leave out spin–orbit coupling.", "The remaining notes are on the crystal's structure and ground state.", "Nearly all the compounds of Fr from which the hull is built are copies of like elements' compounds, so a missing competing phase is likelier than usual.", "The gap in r²SCAN is typically 20 to 30% too narrow, by our tests."], "caution": "Some of these results are doubtful; see the notes after them.", "structure": {"cell": {"a": 5.577, "b": 10.376, "c": 9.023}, "sites": [["Fr", "2a", 0, 0, 0], ["Fr", "2b", 0, 0.5, 0.1458], ["Ga", "4d", 0, 0.1616, 0.4073], ["As", "4d", 0, 0.294, 0.7292], ["O", "2a", 0, 0, 0.334], ["O", "4d", 0, 0.1574, 0.6121], ["O", "8e", 0.2382, 0.2426, 0.8453]], "relaxed_in": "r²SCAN", "starting_structure": "a guess, made by putting other elements into another crystal's structure, with its cell estimated from like compounds, by learned potentials and a fit to DFT's volumes"}, "values": {"filled_shells": {"Ga 4s": {"electrons_per_atom": 0.5, "centre_eV": -6.2, "lower_mark_eV": -9.2, "upper_mark_eV": -3.9}, "Ga 4p": {"electrons_per_atom": 0.8, "centre_eV": -3.86, "lower_mark_eV": -6.7, "upper_mark_eV": -1.9}, "As 4s": {"electrons_per_atom": 1.3, "centre_eV": -6.85, "lower_mark_eV": -9.7, "upper_mark_eV": -0.2}, "As 4p": {"electrons_per_atom": 1.8, "centre_eV": -3.51, "lower_mark_eV": -5.9, "upper_mark_eV": -0.2}, "O 2p": {"electrons_per_atom": 5.0, "centre_eV": -2.59, "lower_mark_eV": -6.0, "upper_mark_eV": -0.8}}, "shares_within_0.3_eV_of_the_valence_band_top_percent": {"O 2p": 58, "As 4p": 19, "As 4s": 16, "Ga 4p": 1, "the rest": 6}, "shares_within_0.3_eV_of_the_conduction_band_bottom_percent": {"As 4p": 27, "O 2p": 14, "Ga 4s": 6, "Ga 4p": 3, "As 4s": 1, "the rest": 49}, "shares_of_the_highest_filled_state_percent": {"O 2p": 59, "As 4p": 20, "As 4s": 16, "Ga 4p": 1, "the rest": 4}, "shares_of_the_lowest_empty_state_percent": {"As 4p": 26, "O 2p": 13, "Ga 4s": 5, "Ga 4p": 3, "As 4s": 1, "the rest": 52}}, "ground_state": {"method": "r²SCAN", "program": "our DFT code", "energy_above_hull_meV_per_atom": 0, "magnetic_order": "none"}, "notes_on_the_results": {"notes": ["The rest of the states lies in shells that aren't named, such as most elements' outer s, or in no orbital, as between the atoms. At the conduction-band bottom it is so large that the named shells are a poor description. Most metals' empty p shells aren't projected on, so their neighbours' counts and shares take in part of that weight."]}, "run_times": {"this_property": ["Our DFT code, r²SCAN single point with density of states (13 atoms, 5×5×5 k-mesh, 11×11×11 k-mesh for the density of states): 98 s on 16 vCPUs (Intel Xeon)."]}}